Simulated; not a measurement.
{"formula": "In4P6N12S", "space_group": "Cm", "property": "Seebeck coefficient against doping and temperature", "of": {"carriers": "electrons"}, "method": {"name": "Boltzmann equation at a constant relaxation time, on HSE06's bands with spin–orbit coupling, as our own script fitted them to its levels and r²SCAN's", "program": "The DFT code and BoltzTraP2 26.3.1", "known_error": "In our tests on 16 doped crystals with gaps under 1 eV in r²SCAN, it missed 66 measured coefficients by 20 μV/K in the median, and nine in ten by under 70."}, "notes": ["BoltzTraP2 interpolated the bands from 175 k-points that symmetry leaves distinct, and misses further points near the edges by about 1 meV.", "Each mass is that of one parabolic band with as many electrons and the same conductivity or Seebeck coefficient.", "The values without an axis are for grains of all orientations side by side. In so low a symmetry the axes are the conductivity's principal ones, which are found anew at each doping and temperature.", "While one sign of carrier conducts, the coefficient depends on how the relaxation time changes with energy, and not on its length. The second set of values has scattering in proportion to the density of states, which in doped crystals missed measurements by more, nearly always falling short, and sometimes had the wrong sign.", "The highest power factor is sought among the dopings of 10¹⁷ to 10²¹ per cm³ that give the coefficient the carriers' own sign, and leave the Fermi level within 0.5 eV of the gap.", "Doping only moves the Fermi level in the static crystal's bands, which is crude at 10²¹ per cm³. Phonon drag and polarons are left out, and whether the crystal can be so doped or so heated isn't calculated."], "values": {"net_doping_per_cm3": [1e+18, 1e+19, 1e+20, 1e+21], "seebeck_coefficient_microvolt_per_K": {"300 K": [-557, -362, -190, -84], "600 K": [-688, -490, -298, -128], "900 K": [-738, -542, -346, -157]}, "seebeck_coefficient_with_scattering_by_density_of_states_microvolt_per_K": {"300 K": [-468, -272, -95, -26], "600 K": [-584, -387, -196, -58], "900 K": [-654, -458, -263, -94]}, "seebeck_coefficient_by_axis_microvolt_per_K": {"best conducting": {"300 K": [-561, -366, -192, -78], "600 K": [-686, -488, -295, -124], "900 K": [-734, -538, -341, -151]}, "second": {"300 K": [-559, -364, -196, -94], "600 K": [-699, -501, -309, -137], "900 K": [-750, -552, -355, -165]}, "third": {"300 K": [-542, -347, -175, -79], "600 K": [-675, -478, -287, -124], "900 K": [-729, -537, -341, -156]}}, "conductivity_over_relaxation_time_1e18_per_ohm_m_s": {"300 K": [0.019, 0.18, 1.7, 12], "600 K": [0.013, 0.13, 1.2, 9.9], "900 K": [0.0098, 0.097, 0.95, 8.0]}, "conductivity_over_relaxation_time_by_axis_1e18_per_ohm_m_s": {"best conducting": {"300 K": [0.029, 0.28, 2.6, 18], "600 K": [0.02, 0.2, 1.9, 15], "900 K": [0.015, 0.15, 1.4, 12]}, "second": {"300 K": [0.016, 0.16, 1.5, 12], "600 K": [0.012, 0.12, 1.2, 10], "900 K": [0.0096, 0.096, 0.94, 8.3]}, "third": {"300 K": [0.011, 0.11, 0.92, 5.4], "600 K": [0.0066, 0.066, 0.63, 4.6], "900 K": [0.0048, 0.048, 0.46, 3.8]}}, "undoped_seebeck_coefficient_microvolt_per_K": {"900 K": -89}, "undoped_seebeck_coefficient_with_scattering_by_density_of_states_microvolt_per_K": {"900 K": -250}, "undoped_seebeck_coefficient_by_axis_microvolt_per_K": {"best conducting": {"900 K": -6}, "second": {"900 K": 154}, "third": {"900 K": -543}}, "undoped_conductivity_over_relaxation_time_1e18_per_ohm_m_s": {"900 K": 0.00064}, "undoped_conductivity_over_relaxation_time_by_axis_1e18_per_ohm_m_s": {"best conducting": {"900 K": 0.00094}, "second": {"900 K": 0.00051}, "third": {"900 K": 0.00045}}, "undoped_carriers_of_each_sign_per_cm3": {"900 K": 3.5e+16}, "fermi_level_above_the_conduction_band_bottom_eV": {"300 K": [-0.1, -0.04, 0.03, 0.15], "600 K": [-0.28, -0.16, -0.03, 0.12], "900 K": [-0.48, -0.31, -0.12, 0.08]}, "conductivity_mass_in_electron_masses": {"300 K": [1.5, 1.5, 1.7, 2.4], "600 K": [2.2, 2.2, 2.3, 2.8], "900 K": [2.9, 2.9, 3.0, 3.5]}, "seebeck_mass_in_electron_masses": {"300 K": [1.6, 1.7, 1.9, 2.9], "600 K": [2.3, 2.3, 2.3, 2.5], "900 K": [2.3, 2.3, 2.3, 2.2]}, "highest_power_factor_over_relaxation_time_1e10_W_per_m_K2_s": {"300 K": 9.1, "600 K": 17, "900 K": 20}, "doping_at_that_power_factor_per_cm3": {"300 K": 6e+20, "600 K": 6e+20, "900 K": 7e+20}, "seebeck_coefficient_at_that_power_factor_microvolt_per_K": {"300 K": -105, "600 K": -164, "900 K": -184}, "gap_of_these_bands_eV": 1.52}, "structure": {"cell": {"a": 8.761, "b": 11.807, "c": 7.432, "beta": 126.12}, "sites": [["In", "2a", 0, 0, 0], ["In", "2a", 0.2302, 0, 0.534], ["In", "4b", 0.2799, 0.3238, 0.2581], ["P", "4b", 0.0848, 0.3749, 0.4992], ["P", "4b", 0.3357, 0.1283, -0.0034], ["P", "4b", 0.4539, 0.2558, 0.7496], ["N", "2a", 0.2679, 0, 0.9666], ["N", "2a", 0.5191, 0, 0.5138], ["N", "4b", 0.0229, 0.337, 0.249], ["N", "4b", 0.1683, 0.211, 0.9675], ["N", "4b", 0.3134, 0.3643, 0.6621], ["N", "4b", 0.379, 0.1533, 0.8181], ["N", "4b", 0.4609, 0.2173, 0.5388], ["S", "2a", 0.7154, 0, 0.0677]], "relaxed_in": "r²SCAN", "starting_structure": "a guess, made by putting other elements into another crystal's structure, and relaxing or resizing it with learned potentials"}, "ground_state": {"method": "r²SCAN", "program": "dft", "energy_above_hull_meV_per_atom": 80, "magnetic_order": "none"}, "notes_on_the_results": {"notes": ["The bands are r²SCAN's, corrected by a fit to HSE06's own levels at 38 k-points. Near the edges the fit misses a point that is left out of it by about 2 meV, on average.", "The bands have a gap of 1.52 eV, against a gap of 1.00 eV in r²SCAN with spin–orbit coupling.", "Within 0.3 eV of their bottom, the conduction bands have minima at Γ (one valley), at the zone-boundary point k = (1, 0, −0.5) (one valley, 0.13 eV higher) and at Γ (one valley, 0.24 eV higher). Here k is in the reciprocal axes of the conventional cell. Valleys with a barrier of under 15 meV between them count as one.", "The undoped values hang on the gap, and the coefficient above all on the assumption that electrons and holes have the same relaxation time. At 900 K they hold only for a perfect crystal, since a real one's defects can outnumber so few carriers. At 300 and 600 K the gap is too wide for the sums to give them.", "The remaining notes are on the crystal's structure and ground state.", "At its size, the gap in r²SCAN is typically 20 to 40% too narrow, by our tests, and can be under half the real one."]}, "run_times": {"this_property": ["r²SCAN+SOC single point with band energies, 5 runs (23 atoms, 3×3×3 k-mesh): from 25 s (bands at 8 k-points) to 84 s (bands at 78 k-points) on 16 vCPUs (AMD EPYC), summing to 4.5 min.", "Gaussian-process model of a hybrid's correction to the bands, 3 runs: 1 s each on 4 vCPUs (AMD EPYC), summing to 3 s.", "HSE06+SOC single point with band energies, 3 runs (23 atoms, 16 k-points, light settings): from 1.8 min (bands at 9 k-points) to 2.2 min (bands at 12 k-points) on 32 vCPUs (AMD EPYC), summing to 6.0 min.", "BoltzTraP2, band interpolation and Boltzmann transport (23 atoms, 8 bands, 175 irreducible k-points): 4 s on 4 vCPUs (AMD EPYC).", "BoltzTraP2, band interpolation and search for valleys (23 atoms, 8 bands, 175 irreducible k-points): 2 s on 4 vCPUs (AMD EPYC).", "Together these used 4.4 vCPU-hours."]}}